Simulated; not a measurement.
{"formula": "Fr2AgF8", "space_group": "I4/mmm", "property": "effective masses", "method": {"name": "r²SCAN without spin–orbit coupling or phonons, as the bare bands' conductivity masses, averaged over each edge's carriers at 300 K", "program": "The DFT code and BoltzTraP2 26.3.1"}, "notes": ["A carrier's mass is the harmonic mean over directions.", "The distance to the next band is the least at one k-point, among the states within 0.1 eV of the edge.", "The masses are averaged over magnetic domains.", "The moments are held in their order, which a real crystal may have lost at 300 K. Another order, even of nearly the same energy, can halve or double a heavy mass.", "Values are capped at 50 mₑ. A heavier mass is only rough, and the interpolation's noise can make it far too light.", "The remaining notes are on the crystal's structure and ground state.", "Nearly all the compounds of Fr from which the hull is built are copies of like elements' compounds, so a missing competing phase is likelier than usual.", "r²SCAN can choose the wrong magnetic order, or give one to a crystal that really has none."], "caution": "Some of these results are doubtful; see the notes after them.", "values": {"electron_mass_mₑ": 36, "electron_masses_by_direction_mₑ": {"in the ab plane": 24, "along c": "over 50"}, "electron_density_of_states_mass_mₑ": 16, "effective_density_of_conduction_states_at_300_K_per_cm3": 1.6e+21, "distance_to_the_next_conduction_band_of_its_spin_eV": 0.06, "hole_mass_mₑ": 14, "hole_masses_by_direction_mₑ": {"in the ab plane": "over 50", "along c": 4.8}, "hole_density_of_states_mass_mₑ": 19, "effective_density_of_valence_states_at_300_K_per_cm3": 2e+21, "distance_to_the_next_valence_band_of_its_spin_eV": 0.99}, "structure": {"cell": {"a": 6.499, "c": 10.079}, "sites": [["Fr", "4d", 0, 0.5, 0.25], ["Ag", "2a", 0, 0, 0], ["F", "4e", 0, 0, 0.2068], ["F", "4e", 0, 0, 0.4285], ["F", "8h", 0.209, 0.209, 0]], "relaxed_in": "r²SCAN", "starting_structure": "a guess, made by putting other elements into another crystal's structure, with its cell estimated from like compounds, by learned potentials and a fit to DFT's volumes"}, "ground_state": {"method": "r²SCAN", "program": "dft", "energy_above_hull_meV_per_atom": 0, "magnetic_order": "antiferromagnetic"}, "notes_on_the_results": {"notes": ["Electrons: 24.1 mₑ in the ab plane and over 980 along c, with a harmonic mean of 35.7. Their density-of-states mass, with all bands and valleys, is 16.1 mₑ. At the edge's own wavevector, the next band of its spin lies 0.18 eV higher. Among the states within 0.1 eV of the edge, that vertical distance falls to about 0.06 eV.", "Holes: 170 mₑ in the ab plane and 4.84 along c, with a harmonic mean of 13.8. Their density-of-states mass, with all bands and valleys, is 18.6 mₑ. At the edge's own wavevector, the next band of its spin lies 1.23 eV lower. Among the states within 0.1 eV of the edge, that vertical distance falls to about 0.99 eV.", "The gap of these bands, 0.92 eV, is well under HSE06's, 2.36, so their edges may be other states than the real ones, or have other shapes.", "The magnetic cell is twice as large as the crystal's primitive cell. That folds the bands, so the next band can be the same one, brought from another wavevector.", "A check of the slopes at some points suggests that the interpolation makes the holes about 8% too heavy.", "The remaining notes are on the crystal's structure and ground state.", "The crystal's relaxation began in space group C2/m with 11 atoms in the primitive cell, and ended within 0.03 Å of the higher symmetry of space group I4/mmm.", "Without a U, the gap in r²SCAN of a compound with moments on an open d shell can be several times too narrow."], "on_the_method": {"known_error": "We have no test on magnets or on bands as narrow as its electrons' and holes', whose masses depend strongly on the functional, and whose real carriers often hop as small polarons."}}, "run_times": {"this_property": ["r²SCAN single point with band energies, 5 runs (22 atoms, 108 k-points, spin-polarised): from 57 s (bands at 1 k-point) to 4.3 min (bands at 320 k-points) on 16 vCPUs (Intel Xeon), summing to 15 min.", "BoltzTraP2, band interpolation and Boltzmann transport (22 atoms, 8 bands, 340 irreducible k-points): 4 s on 4 vCPUs (Intel Xeon).", "Together these used 4.0 vCPU-hours."]}}